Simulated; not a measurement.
{"series": "Paramagnetic interstitials in wurtzite AlN, at the charge 0", "what_changes": "what is there (a small v is a vacancy)", "about": "These values are gathered from the members' own records, and the series may have further members that aren't given here. A pair of members is compared in the methods that have both. The methods disagree on it if two put it in opposite orders, each by more than any stated margin, and it's otherwise too close to tell if one is within that margin. Signs are counted likewise. A percentage is null where the mean size is within the margin. Agreement between methods doesn't show that they're right.", "quantities": [{"quantity": "the principal hyperfine coupling of ²⁷Al, for the shell and along the axis where it's largest in HSE06, in MHz", "methods_and_checks": ["These are calculated by DFT in VASP, in HSE06, a dielectric-dependent PBE0, r²SCAN and PBEsol, all at HSE06's static structure, with no spin–orbit coupling. Even in the hybrids, a small isotropic part can be off by tens of per cent or more for that reason, as each record's tests on radicals show. Each cell has one k-point. For the same spin density a coupling goes as 1/S. Against measured couplings, HSE06's median error in size was 7% for nuclei other than transition-metal guests' own, which passed our check, and 39% for those, which missed it: d³ and d⁵ ions were too small, and the d⁷ and d⁸ ions of Co, Ni and Cu too large."], "members": [{"member": "Al_i, S = 1/2", "note": "In PBEsol this coupling differs between the one k-point and a mesh by 13% of the larger.", "HSE06": 185.0, "DD-PBE0": 184.0, "r²SCAN": 199.0, "PBEsol": 165.0}, {"member": "C_i, S = 1", "note": "another state is close", "HSE06": 93.5, "DD-PBE0": 94.0, "r²SCAN": 92.9, "PBEsol": 92.9}, {"member": "H_i, S = 1/2", "note": "never the lowest charge. In PBEsol this coupling differs between the one k-point and a mesh by 14% of the larger.", "HSE06": 33.1, "DD-PBE0": 33.5, "r²SCAN": 35.6, "PBEsol": 37.2}, {"member": "N_i, S = 1/2", "HSE06": 73.8, "DD-PBE0": 74.6, "r²SCAN": 75.2, "PBEsol": 74.4}], "agreement": {"margin": 1.0, "all methods": {"on_each_member's_sign": {"agree": 4, "disagree": 0}, "on_each_pair's_order": {"agree": 6, "disagree": 0}}, "DD-PBE0 against HSE06": {"on_each_member's_sign": {"agree": 4, "disagree": 0}, "on_each_pair's_order": {"agree": 6, "disagree": 0}, "mean_difference": 0.175, "mean_absolute_difference_as_percent_of_the_mean_size": 0.7, "mean_absolute_difference_in_changes_between_members_as_percent_of_their_mean_size": 1.2}, "r²SCAN against HSE06": {"on_each_member's_sign": {"agree": 4, "disagree": 0}, "on_each_pair's_order": {"agree": 6, "disagree": 0}, "mean_difference": 4.33, "mean_absolute_difference_as_percent_of_the_mean_size": 4.8, "mean_absolute_difference_in_changes_between_members_as_percent_of_their_mean_size": 9.4}, "PBEsol against HSE06": {"on_each_member's_sign": {"agree": 4, "disagree": 0}, "on_each_pair's_order": {"agree": 6, "disagree": 0}, "mean_difference": -3.97, "mean_absolute_difference_as_percent_of_the_mean_size": 6.6, "mean_absolute_difference_in_changes_between_members_as_percent_of_their_mean_size": 15.5}}}, {"quantity": "the principal hyperfine coupling of ¹⁴N, for the shell and along the axis where it's largest in HSE06, in MHz", "methods_and_checks": ["These are calculated by DFT in VASP, in HSE06, a dielectric-dependent PBE0, r²SCAN and PBEsol, all at HSE06's static structure, with no spin–orbit coupling. Even in the hybrids, a small isotropic part can be off by tens of per cent or more for that reason, as each record's tests on radicals show. Each cell has one k-point. For the same spin density a coupling goes as 1/S. Against measured couplings, HSE06's median error in size was 7% for nuclei other than transition-metal guests' own, which passed our check, and 39% for those, which missed it: d³ and d⁵ ions were too small, and the d⁷ and d⁸ ions of Co, Ni and Cu too large."], "members": [{"member": "Al_i, S = 1/2", "HSE06": 35.2, "DD-PBE0": 35.2, "r²SCAN": 35.9, "PBEsol": 34.0}, {"member": "C_i, S = 1", "note": "another state is close", "HSE06": 26.3, "DD-PBE0": 25.8, "PBEsol": 18.6}, {"member": "H_i, S = 1/2", "note": "never the lowest charge", "HSE06": 20.1, "DD-PBE0": 20.0, "r²SCAN": 22.0, "PBEsol": 16.3}, {"member": "N_i, S = 1/2", "HSE06": 83.8, "DD-PBE0": 82.9, "r²SCAN": 102.0, "PBEsol": 67.0}]}]}